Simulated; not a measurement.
{"property": "nucleation of a metal on a surface: a small cluster, flat against heaped", "metal": "Rh", "atoms": 4, "substrate": "Ru(0001)", "series": ["Rh clusters on Ru(0001), by the number of atoms", "Clusters of 4 atoms on Ru(0001), by the metal", "Clusters of 4 Rh atoms, by the substrate"], "slab": "The slab was cut from the bulk crystal, and its lowest 32 atoms are held. Its cell has 64 atoms.", "method": "Plane-wave PAW DFT, with a dipole correction, a 3×3 k-mesh and 0.15 eV of Gaussian smearing, from which the energies are extrapolated to none. r²SCAN+rVV10 (cutoff 450 eV) chose the structures. RPBE (420 eV) and PBEsol (420 eV) relaxed those again wherever they give a value, with no wider search. Each of these has its own lattice constant, with r²SCAN+rVV10's c/a. In the DFT code each final energy had a search for lower electronic states with collinear spins, which doesn't try every magnetic order. There is no spin–orbit, zero-point or thermal term, and no vibrations were calculated. The free atom is in each method's lowest state, which needn't be the real atom's.", "search": "The learned potentials PET-MAD-S v1.6.0 and PET-OMat-S v1.0.0 (with D3) relaxed 200 random, grown and altered starts, and any that split or came within 4.3 Å of its periodic image was dropped. r²SCAN+rVV10 at 450 eV on a 2×2 k-mesh shifted off Γ began to relax 16 of their low structures, and went on with 4, of which 3 had the full settings. A potential also chose some of the relaxations' steps, but every structure here ends on DFT's own forces (at most 0.06 eV/Å, or 0.08 in the other relaxed methods).", "definitions": "A cluster is heaped if an atom sits on top of others, or stands over 1.2 Å above one and clearly further from the slab, so an upright one counts. Any other is called flat, and can be tilted, puckered or even three-dimensional. Either may be a saddle. One under which a bond of the slab has parted counts apart, as reacted. Reactions, alloying and defects weren't searched for. But for their difference, the energies are of the lower of flat and heaped, and a positive binding is a gain.", "known_errors": "This method missed our own marks against measurements. In r²SCAN+rVV10, dimers' binding on metals had a median error of 47% (0.09 eV; always guessing the measured median gives 34%), too strong in 6 of 14, with the right sign in 10 of 11 changes over 0.1 eV. Lone atoms' binding, nearly all on metals, had a median error of 26% (0.53 eV; always guessing the measured median gives 15%), too strong in 21 of 26, with the right sign in 48 of 62 changes over 0.1 eV. Whether the flat cluster of six is the lower gave the observed wetting in 50 of 59 pairs, and wrongly said 'wets' in 9 and 'does not wet' in 0, while guessing that metals alone are wetted gets 50. No nitride, silica or passivated face was among these. A search of twice the effort from another seed, on 25 random pairs of this sort, ended over 0.1 eV lower for 8 of 129 structures and as much higher for 1 (by at most 1.2 eV, or 11% of that one's binding against free atoms). It found 6 forms that the first hadn't, and missed 3. With a denser mesh (and a metal one layer thicker) or a wider sheet, the binding per atom of 12 clusters of four against free atoms moved by at most 0.09 eV (2%). Heaped less flat moved by at most 0.11 eV (10% of its mean size), but for one case whose new search missed the lowest heap, by 2.0 eV.", "doubts": ["Some of these results are doubtful; see the notes after them."], "energies_eV": {"heaped less flat, for the whole cluster (positive if flat is lower)": {"r²SCAN+rVV10": 1.55, "RPBE": 1.24, "PBEsol": 1.54}, "binding per atom, against lone adatoms": {"r²SCAN+rVV10": 0.34, "RPBE": 0.26, "PBEsol": 0.4}, "binding of the last atom, against a lone adatom": {"r²SCAN+rVV10": 0.49, "RPBE": 0.4, "PBEsol": 0.62}, "energy per atom over the bulk metal": {"r²SCAN+rVV10": 0.54, "RPBE": 0.35, "PBEsol": 0.56}, "binding per atom, against free atoms": {"r²SCAN+rVV10": 5.25, "RPBE": 4.63, "PBEsol": 6.12}, "binding against two clusters, of 2 and 2 atoms": {"r²SCAN+rVV10": 0.78, "RPBE": 0.6, "PBEsol": 0.9}}, "agreement_on_the_sign": {"heaped less flat, for the whole cluster (positive if flat is lower)": "all 3 methods agree", "binding per atom, against lone adatoms": "all 3 methods agree"}, "structures_in_r²SCAN+rVV10": {"surface_cell_ang": [[10.79, 0.0], [5.39, 9.34]], "flat": {"shape": "planar", "raised_atoms": 0, "distances_between_neighbours_ang": [2.64, 2.64, 2.67, 2.67, 2.67], "each_atom's_nearest_in_the_slab_ang": ["Ru 2.50, Ru 2.50, Ru 2.57", "Ru 2.52, Ru 2.55, Ru 2.56", "Ru 2.52, Ru 2.55, Ru 2.56", "Ru 2.51, Ru 2.51, Ru 2.52"], "heights_over_the_clean_slab's_highest_atom_but_H_ang": [1.99, 2.02, 2.03, 1.98], "largest_move_of_a_slab_atom_but_H_ang": 0.09, "bader_charge_e": -0.53, "atoms'_Hirshfeld_moments_muB": [0.6, 0.5, 0.5, 0.3], "moment_of_the_cell_muB": 2.3, "work_function_eV": 4.52, "binding_within_the_cluster_lifted_off_and_frozen_eV": 7.66, "binding_of_that_frozen_cluster_to_the_slab_eV": 13.33, "distance_to_its_periodic_image_ang": 7.2, "atoms_from_its_middle_ang": ["Rh 0.00 2.29 -0.02", "Rh -1.33 0.01 0.02", "Rh 1.33 0.01 0.02", "Rh 0.00 -2.31 -0.02"], "nearest_slab_atoms_ang": ["Ru -1.43 1.62 -1.96", "Ru 1.43 1.62 -1.96", "Ru -1.40 -3.09 -1.96", "Ru 1.40 -3.09 -1.96", "Ru 0.00 -0.73 -1.99", "Ru -2.73 -0.73 -1.98", "Ru 2.73 -0.73 -1.98", "Ru 0.00 3.96 -1.97"]}, "heaped": {"shape": "three-dimensional", "raised_atoms": 1, "distances_between_neighbours_ang": [2.46, 2.46, 2.47, 2.7, 2.7, 2.7], "each_atom's_nearest_in_the_slab_ang": ["Ru 2.50, Ru 2.50, Ru 2.52", "Ru 3.89", "Ru 2.50, Ru 2.50, Ru 2.52", "Ru 2.50, Ru 2.50, Ru 2.52"], "heights_over_the_clean_slab's_highest_atom_but_H_ang": [1.94, 3.85, 1.94, 1.94], "largest_move_of_a_slab_atom_but_H_ang": 0.08, "bader_charge_e": -0.37, "atoms'_Hirshfeld_moments_muB": [0.0, 0.0, 0.0, 0.0], "moment_of_the_cell_muB": 0.0, "work_function_eV": 4.47, "binding_within_the_cluster_lifted_off_and_frozen_eV": 9.0, "binding_of_that_frozen_cluster_to_the_slab_eV": 10.45, "distance_to_its_periodic_image_ang": 8.1, "atoms_from_its_middle_ang": ["Rh -1.35 0.78 -0.48", "Rh 0.00 0.00 1.43", "Rh 1.35 0.78 -0.48", "Rh 0.00 -1.56 -0.48"], "nearest_slab_atoms_ang": ["Ru 2.76 -0.02 -2.37", "Ru 1.36 2.40 -2.37", "Ru -1.36 2.40 -2.37", "Ru 1.40 -2.38 -2.37", "Ru -1.40 -2.38 -2.37", "Ru -2.76 -0.02 -2.37", "Ru 0.00 0.00 -2.46"]}}, "lone_adatom": {"binding_against_the_free_atom_eV": {"r²SCAN+rVV10": 4.91, "RPBE": 4.37, "PBEsol": 5.71}, "in_r²SCAN+rVV10": {"each_atom's_nearest_in_the_slab_ang": ["Ru 2.43, Ru 2.43, Ru 2.43"], "heights_over_the_clean_slab's_highest_atom_but_H_ang": [1.79], "largest_move_of_a_slab_atom_but_H_ang": 0.15, "bader_charge_e": -0.18, "atoms'_Hirshfeld_moments_muB": [0.0], "moment_of_the_cell_muB": 0.0, "work_function_eV": 4.79}}, "free_atom's_unpaired_electrons": {"r²SCAN+rVV10": 3.0, "RPBE": 3.0, "PBEsol": 3.0}, "bulk_metal_cohesive_energy_eV": {"r²SCAN+rVV10": 5.79, "RPBE": 4.99, "PBEsol": 6.68}, "clean_slab_in_r²SCAN+rVV10": {"work_function_eV": 5.15}, "other_runs": "Those of the lone adatom, the clean slab and the other references are in this pair's record of two atoms, and each smaller cluster's in its own.", "notes_on_the_results": {"doubts": ["With 4 Rh a learned potential gave a lower structure that came too near its periodic image, such as an endless chain, so a larger cell may hold a lower and longer shape.", "The program questioned the state or energy of the flat cluster in r²SCAN+rVV10 (unconfirmed_state)."]}, "run_times": ["search for a cluster's structures on the learned potential PET-MAD-S v1.6.0 (68 atoms): 421 s on 8 vCPUs (AMD EPYC).", "search for a cluster's structures on the learned potential PET-OMat-S v1.0.0 (68 atoms): 269 s on 8 vCPUs (AMD EPYC).", "r²SCAN+rVV10 points of a first look at a cluster (first steps chosen on PET-MAD-S v1.6.0, corrected to them), in the DFT code, 7 runs (68 atoms): 360 to 633 s each on 8 vCPUs (AMD EPYC, Intel Xeon).", "r²SCAN+rVV10 points of a first look at a cluster (first steps chosen on PET-OMat-S v1.0.0, corrected to them), in the DFT code, 9 runs (68 atoms): 252 to 571 s each on 8 vCPUs (AMD EPYC).", "r²SCAN+rVV10 points that relax a cluster (first steps chosen on PET-MAD-S v1.6.0, corrected to them), in the DFT code (68 atoms): 1,148 s on 8 vCPUs (AMD EPYC).", "r²SCAN+rVV10 points that relax a cluster, with the search for lower states (first steps chosen on PET-MAD-S v1.6.0, corrected to them), in the DFT code, 2 runs (68 atoms): 1,029 to 2,423 s each on 16 vCPUs (AMD EPYC, Intel Xeon).", "r²SCAN+rVV10 points that relax a cluster, with the search for lower states (first steps chosen on PET-OMat-S v1.0.0, corrected to them), in the DFT code (68 atoms): 1,574 s on 16 vCPUs (Intel Xeon).", "RPBE points that relax a cluster, with the search for lower states (first steps chosen on PET-MAD-S v1.6.0, corrected to them), in the DFT code, 2 runs (68 atoms): 265 to 452 s each on 16 vCPUs (AMD EPYC, Intel Xeon).", "PBEsol points that relax a cluster, with the search for lower states (first steps chosen on PET-MAD-S v1.6.0, corrected to them), in the DFT code, 2 runs (68 atoms): 221 to 496 s each on 16 vCPUs (AMD EPYC, Intel Xeon).", "r²SCAN+rVV10 single points of a cluster lifted off its slab, with the search for lower states, in the DFT code, 2 runs (4 atoms): 189 to 294 s each on 8 vCPUs (AMD EPYC)."]}